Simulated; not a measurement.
{"material": "Pm-3m ZrRu(110) on Immm Na₂PtO₂(001)", "family": "metals on semiconductors and insulators", "design": {"substrate": "Na2PtO2", "film": "ZrRu", "fit": 1}, "method": "One abrupt interface between two stoichiometric slabs in vacuum, at 0 K, with the film strained to the substrate. Indices are on the axes of each space group's standard setting. Each crystal was relaxed beforehand in r²SCAN+rVV10 in VASP. The learned potential PET-MAD ranked its faces and endings, and with D3 chose the arrangement, and but for magnetic metals and some other magnets set the film's thinning and inner displacements and each slab's far face, which DFT holds as they are. r²SCAN+rVV10 in our DFT code (PAW, 480 eV, dipole correction) relaxed up to 6 Å on each side of the interface, and the same atoms of each slab alone, for up to three pairs of endings. The values are those of the pair with the highest work of separation less the cost of its two cuts, which is the potential's less what the bare slabs gain in DFT. Band edges are those of the unstrained bulk crystals in HSE06, plus any spin–orbit shift from r²SCAN in VASP, lined up by the atoms' potentials in each slab's middle, and followed to the interface along any field there.", "check_against_measurements": {"summary": "The barriers were compared with published measurements on 249 pairs, whatever face was measured and with a pair's two barriers related by its measured gap, and were 0.45 eV off for electrons and 0.53 for holes (root mean square), with the largest misses on wide gaps. Their differences between two substrates under one metal beat predicting none, though for electrons only narrowly without the gaps of over 5 eV, but those between two metals on one substrate didn't: they were 0.44 eV off against 0.38, though 70% of those measured at 0.2 eV or more had the right sign. The works were compared with those of 62 pairs, mostly from liquid drops on ceramics or glass and then raised by 28% (the median by which the solid metals' calculated surface energies exceed their liquids' measured surface tensions), and were 0.76 J/m² too high on average, most of all on nitrides, SiC and diamond, and their differences were worse than predicting none (1.04 against 0.54 J/m²). The dipole is unchecked. Where two metals' barriers were calculated to differ by 0.65 eV or more, the measured difference was typically a third of that, so a ranking of metals is the calculation's, and may not hold in real contacts. The 25 electron barriers that were calculated at 0.6 eV or less, with 1.5 eV or more for holes, were 0.5 eV too low on average. About a fifth of the library was added after this comparison: most of its magnets, ordered alloys and semimetals, every crystal of over 24 atoms, and those with Pr, Nd or a noble gas. Eleven electron barriers with those metals, seven of them Cr's, were then 0.77 eV off, or 0.43 without Cr on BN, which was 2.2 eV too low. Three more were stopped unfinished.", "properties": {"electron barrier": {"bar": "missed, with an error in a change of substrate of 0.63 eV, against a bar of 0.40 and 1.31 for predicting no change", "least_change_taken_as_resolved": "0.65 eV"}, "hole barrier": {"bar": "missed, with an error in a change of substrate of 0.80 eV, against a bar of 0.40 and 1.71 for predicting no change", "least_change_taken_as_resolved": "0.8 eV"}}, "failed": {"a barrier's change between two metals on one substrate": "an error of 0.44 eV, against a bar of 0.40 and 0.38 for predicting no change", "work of separation": "an error in a change of 1.04 J/m², against a bar of 0.45 and 0.54 for predicting no change"}}, "known_limit": "Against measurements of liquid metals on crystals with a gap, this method's works of separation did worse than predicting no change. They are those of ideal, clean faces, and can be many times the measured ones, above all on diamond, SiC and nitrides. Our DFT code often warns that a k-mesh, which is shifted off Γ, lacks the crystal's symmetry. For 107 bulk crystals with that warning, the HSE06 gaps were within 0.1 eV of VASP's. Its effect on the slabs is untested.", "warnings": ["Nothing tests how far the two crystals would react in time, or whether this interface could be grown. Other faces, endings or oxygen contents can give very different values."], "substrate": {"formula": "Na2PtO2", "space_group": "Immm", "lattice_lengths_A": [3.136, 4.539, 9.351], "face": "(001)", "cells_in_the_ending": 1, "outer_planes_before_relaxing": "Na, O at 0.3 Å, Pt at 1.6 Å, O at 3.0 Å", "on_the_relaxed_bare_face": "each element's outermost atom lies at a depth of 0.0 Å for Na, 0.1 Å for O and 1.5 Å for Pt", "hse06_gap_eV": 3.19, "r2scan_rvv10_gap_without_spin_orbit_coupling_eV": 1.97, "spin_orbit_coupling_included": true, "bare_ionisation_energy_eV": 3.62, "bare_electron_affinity_eV": 0.44}, "film": {"formula": "ZrRu", "space_group": "Pm-3m", "lattice_lengths_A": [3.254, 3.254, 3.254], "face": "(110)", "cells_in_the_ending": 1, "outer_planes_before_relaxing": "ZrRu, ZrRu at 2.3 Å", "on_the_relaxed_bare_face": "each element's outermost atom lies at a depth of 0.0 Å for Zr and 0.2 Å for Ru", "note": "The lattice lengths are the unstrained crystal's, and the bare levels the strained film's.", "bare_work_function_eV": 4.39}, "fit": "1 cell of ZrRu(110) on 1 of Na₂PtO₂(001), with [001] along [100], in 14.2 Å² and 30 atoms; the film is strained by −1.4% and −3.6% in the plane and +1.8% along its normal", "values": {"electron_barrier_eV": 0.8, "hole_barrier_eV": 2.39, "work_of_separation_J_per_m2": 2.07, "shortest_distance_across_A": 2.23, "interface_dipole_eV": 3.16}, "standard_errors": {}, "definitions": {"electron_barrier_eV": "The substrate's conduction edge less the Fermi level.", "hole_barrier_eV": "The Fermi level less the substrate's valence edge.", "work_of_separation_J_per_m2": "The energy to part the interface into two relaxed slabs, with the film still strained.", "shortest_distance_across_A": "The shortest distance between an atom of the substrate and one of the film.", "interface_dipole_eV": "How far joining raises the film's levels against the substrate's, from where a common vacuum level puts them."}, "search": ["the learned potential PET-MAD, with D3's dispersion, relaxed 32 placings, and has a work of separation of 2.57 J/m² for this one", "Na₂PtO₂ ends, before relaxing and in one cell of its face, in Na, O at 0.3 Å, Pt at 1.6 Å, O at 3.0 Å", "ZrRu ends, before relaxing and in one cell of its face, in ZrRu, ZrRu at 2.3 Å"], "other_endings": [], "bonding": "shortest distance across 2.23 Å (Zr–O, the film's atom first); contacts within 1.17 times their covalent radii and 0.7 Å of both atoms' shortest: Zr–O 7.0 per nm² at 2.23 Å, Ru–Na 14.1 per nm² at 3.04 Å", "structure": {"cell_A": [[3.136, 0.0, 0.0], [0.0, 4.539, 0.0], [0.0, 0.0, 43.2]], "symbols": "Na O Pt O Na Na O Pt O Na Na O Pt O Na Na O Pt O Na Zr Ru Zr Ru Zr Ru Zr Ru Zr Ru", "substrate_atoms": 20, "positions_from_the_learned_potential_A": [[3.14, 0.01, 7.23], [0.0, 2.28, 7.4], [1.57, 2.27, 8.7], [0.01, 2.27, 10.03], [3.13, 0.0, 10.41], [1.57, 2.27, 11.76], [1.57, 4.54, 12.12], [0.0, 4.54, 13.44], [1.57, 4.54, 14.77], [1.57, 2.27, 15.09], [3.14, 4.54, 16.47], [0.0, 2.27, 16.79], [1.57, 2.27, 18.12], [3.14, 2.27, 19.45], [0.0, 0.0, 19.75], [1.57, 2.27, 21.09], [1.57, 0.0, 21.53], [3.14, 4.53, 22.84], [1.57, 4.53, 24.16], [1.57, 2.26, 24.14], [1.58, 4.53, 35.97], [0.01, 2.25, 35.7], [1.58, 2.26, 33.59], [0.0, 4.52, 33.57], [1.57, 4.53, 31.21], [0.0, 2.26, 31.21], [1.57, 2.26, 28.85], [3.14, 4.53, 28.89], [1.57, 4.52, 26.31], [0.0, 2.26, 26.78]], "relaxed_positions_A": [[3.14, 0.01, 7.23], [0.0, 2.28, 7.4], [1.57, 2.27, 8.7], [0.01, 2.27, 10.03], [3.13, 0.0, 10.41], [1.57, 2.27, 11.76], [1.57, 4.54, 12.12], [0.0, 4.54, 13.44], [1.57, 4.54, 14.77], [1.57, 2.27, 15.09], [3.14, 4.54, 16.47], [0.0, 2.27, 16.79], [1.57, 2.27, 18.12], [3.14, 2.27, 19.43], [0.0, -0.0, 19.78], [1.57, 2.27, 21.13], [1.57, -0.0, 21.51], [3.14, 4.53, 22.84], [1.57, 4.53, 24.15], [1.57, 2.26, 24.18], [1.57, 4.53, 36.01], [0.01, 2.25, 35.73], [1.57, 2.26, 33.62], [-0.0, 4.53, 33.6], [1.57, 4.53, 31.24], [0.0, 2.26, 31.24], [1.57, 2.26, 28.9], [3.14, 4.53, 28.94], [1.57, 4.53, 26.38], [0.0, 2.26, 26.78]], "largest_force_eV_per_A": 0.023}, "run_times": ["structure search with the learned potential PET-MAD and D3 (30 atoms): 106 s on 16 vCPUs (AMD EPYC).", "r²SCAN+rVV10 potentials and edges of a bulk crystal in our DFT code (5 atoms): 5 s on 16 vCPUs (AMD EPYC).", "HSE06 band edges of a bulk crystal in our DFT code (5 atoms): 7 s on 16 vCPUs (AMD EPYC).", "r²SCAN+rVV10 relaxation of a slab in our DFT code, 3 runs (10 to 30 atoms): 37 to 149 s each on 16 vCPUs (Intel Xeon).", "r²SCAN+rVV10 single point of a slab in our DFT code, 3 runs (10 to 30 atoms): 15 to 96 s each on 16 vCPUs (Intel Xeon)."]}